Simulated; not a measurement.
{"title": "Diffusion of N through Ni, as an interstitial", "series": ["Light impurities in Ni, between the sites", "N in elemental metals, between the sites"], "method": "Plane-wave PAW DFT in VASP 6.6.1, in a neutral periodic cell of the ideal crystal, of fixed size, with no spin–orbit coupling. The crystal is treated as wholly ferromagnetic, even above its Curie point, and RPBE leads since r²SCAN overstates such metals' magnetism. No other magnetic order was tried. The learned potentials PET-OMat-S 1.0 and PET-MAD-S 1.6 proposed structures and shaped the optimiser's steps, and give none of the values. RPBE relaxed them with quicker settings: a coarse 2×2×2 k-mesh, a smearing of 0.2 eV, a cutoff of 400 eV, and softer PAW datasets, some with fewer semicore shells. Those also gave the guest's force constants, by central differences with the host held still. Its final energies are single points at 500 eV, with the recommended or harder datasets, on a 6×6×6 mesh in the coarse mesh's density (Harris's energy), extrapolated from a smearing of 0.1 eV to none. For those each structure was given any symmetry that it had within 0.1 Å, and stretched to those datasets' lattice, which was relaxed at 800 eV. r²SCAN and PBEsol gave single points at those structures on the coarse mesh, stretched to each one's own lattice, and take RPBE's correction for the mesh and its force constants. Each relaxed its own gases and elements.", "search": "Between them the potentials found 8 forms and tried 51 paths. RPBE's runs on those that could matter numbered 4 for single points, 1 for relaxations and 1 for searches for saddles. Each new saddle that converged was followed down to its ends. Twenty random cases were searched again, harder and from another seed but with the same potentials. They gave no path that was over 0.02 eV (1%) lower. The guest may push out a host atom that stays near, but the crystal has no other defect. In a real film, grain boundaries are often much faster than the lattice.", "definitions": "A migration barrier is the highest saddle of the lowest path found on which the guest can travel without end in those directions, over its lowest form. Directions are on the conventional cell's three axes. The diffusivity is a lone interstitial's, from harmonic transition-state theory for each hop found, summed over the crystal's network of them. It counts only the guest's own vibrations, and leaves out the host's, tunnelling, recrossing, expansion, melting and changes of phase. The theory fails where a barrier is under a few kT, and an error of 0.1 eV is 0.75 decades at 400 °C. The activation energy and D₀ are those of the tangent to ln D against 1/kT. The permeability is the interstitials' steady flux times a film's thickness, with 1 bar of each named gas on one side and no guest on the other. It assumes a dilute solution, surfaces in equilibrium with the gases, and that no compound of the guest forms, so under a reactive gas it's only a coefficient, to be scaled down to the guest's real activity. A relaxation volume is the defect's swelling of the crystal at a fixed shape: the rise in the cell's pressure times its volume, over the bulk modulus for an even scaling of the perfect crystal. A free crystal's can differ much where the crystal is anisotropic or its atoms shift under pressure, and a small one even in sign. The strain energy is roughly what the even swelling would release, and hasn't been taken off.", "known_errors": "The main method was set against measurements of B, C, N or O in metals, few of which are the metals of chips: 17 activation energies were off by 11% on average (0.16 eV, at worst 0.59, and 8 too high), and their changes between hosts by 43%, with the right sign in 26 of the 27 large ones; 14 diffusivities were off by 1.3 decades on average (at worst 2.8, and 2 too high). That missed our marks for the diffusivities. Any other quantity here is unchecked. In tests, a still finer mesh moved barriers by up to 0.04 eV (3%) in eight cases, harder datasets at 600 eV by up to 0.01 eV (1%) in six, and a self-consistent density by as much in five. The fine mesh's own correction can be 0.2 eV (about 10%), so the path that the coarse one chose may not be quite the lowest. The cell's size wasn't tested. Relaxation volumes come from the coarse mesh, and were up to 12% off for five interstitials, and probably about 20% for copper's vacancy, though one doubtful test gave 50%. A hop that seemed to lie well under the highest had only one single point, which can miss its top.", "host": {"name": "Ni", "structure": "face-centred cubic", "space_group": "Fm-3m (225)", "RPBE lattice constants, Å": [3.554, 3.554, 3.554], "RPBE bulk modulus, under a uniform stretch with no relaxation, GPa": 175, "supercell": "108 sites, about 10 Å or more from their images", "moment, μB per atom": {"RPBE": 0.66, "r²SCAN": 0.73, "PBEsol": 0.61}}, "traps": "In RPBE, a vacancy binds this guest by 0.39 eV. Such traps lower the effective diffusivity, but not the steady permeation by interstitials.", "values": {"migration barrier in all three dimensions, eV": {"static": {"RPBE": 1.25, "r²SCAN": 1.32, "PBEsol": 1.43}, "with zero-point energies": {"RPBE": 1.23, "r²SCAN": 1.3, "PBEsol": 1.42}}, "agreement": "RPBE, r²SCAN and PBEsol put the lowest static barrier from 1.25 to 1.43 eV, a spread of 14% of RPBE's value.", "diffusivity": {"log₁₀ D, with D in m²/s": {"100 °C": {"RPBE": -23.1, "r²SCAN": -24.0, "PBEsol": -25.5}, "400 °C": {"RPBE": -15.6, "r²SCAN": -16.1, "PBEsol": -16.9}, "800 °C": {"RPBE": -12.1, "r²SCAN": -12.4, "PBEsol": -12.9}}, "activation energy at 400 °C, eV": {"RPBE": 1.25, "r²SCAN": 1.32, "PBEsol": 1.43}, "log₁₀ D₀ at 400 °C, with D₀ in m²/s": {"RPBE": -6.2, "r²SCAN": -6.2, "PBEsol": -6.2}}, "log₁₀ of the permeability, in atoms m⁻¹ s⁻¹": {"under N₂": {"100 °C": {"RPBE": -13.9, "r²SCAN": -15.0, "PBEsol": -7.0}, "400 °C": {"RPBE": 0.4, "r²SCAN": -0.2, "PBEsol": 4.2}, "800 °C": {"RPBE": 7.1, "r²SCAN": 6.7, "PBEsol": 9.5}}, "under NH₃ and H₂": {"100 °C": {"RPBE": -15.0, "r²SCAN": -18.3, "PBEsol": -13.5}, "400 °C": {"RPBE": 2.4, "r²SCAN": 0.6, "PBEsol": 3.2}, "800 °C": {"RPBE": 10.6, "r²SCAN": 9.5, "PBEsol": 11.1}}}}, "the lowest form, in RPBE": {"form": "The guest lies 1.78 Å from the nearest site, which is one of Ni.", "guest's nearest atoms' distances, Å": {"Ni": [1.86, 1.86, 1.86, 1.86, 1.86, 1.86]}, "guest's Bader charge, e": -1.04, "guest's Bader volume, Å³": 7.3, "guest's moment, μB": 0.02, "change in the cell's moment, μB": -2.7, "quanta of the guest's vibrations, meV": [67, 67, 67], "relaxation volume, Å³": 7.9, "strain energy of the fixed cell, eV": 0.03, "atoms around the guest (x y z from it, Å)": "Ni 0.00 0.00 -1.86; Ni 0.00 0.00 1.86; Ni -1.86 0.00 0.00; Ni 1.86 0.00 0.00; Ni 0.00 -1.86 0.00; Ni 0.00 1.86 0.00; Ni -1.81 -1.81 -1.81; Ni -1.81 1.81 -1.81; Ni 1.81 -1.81 -1.81; Ni 1.81 1.81 -1.81; Ni -1.81 -1.81 1.81; Ni -1.81 1.81 1.81; Ni 1.81 -1.81 1.81; Ni 1.81 1.81 1.81"}, "the highest saddle for travel in all three dimensions, in RPBE": {"on a hop in which": "the guest moves 1.53 Å", "form": "The guest lies 1.46 Å from the nearest site, which is one of Ni.", "guest's nearest atoms' distances, Å": {"Ni": [1.74, 1.74, 1.74, 2.04]}, "guest's Bader charge, e": -0.92, "guest's Bader volume, Å³": 7.8, "guest's moment, μB": 0.01, "change in the cell's moment, μB": -2.9, "quanta of the guest's vibrations across the path, meV": [85, 85], "relaxation volume, Å³": 9.6, "strain energy of the fixed cell, eV": 0.04, "atoms around the guest (x y z from it, Å)": "Ni 0.64 -0.64 -1.49; Ni 0.64 1.49 0.64; Ni -1.49 -0.64 0.64; Ni -1.18 1.18 -1.18; Ni 0.50 -0.50 2.30; Ni 2.30 -0.50 0.50; Ni 0.50 -2.30 0.50; Ni 2.32 1.30 -1.30; Ni -1.30 -2.32 -1.30; Ni -1.30 1.30 2.32; Ni 0.53 3.08 -1.28; Ni -3.08 -0.53 -1.28; Ni 0.53 1.28 -3.08; Ni -1.28 -0.53 -3.08; Ni -1.28 3.08 0.53; Ni -3.08 1.28 0.53"}, "path": {"about": "These hops can be repeated without end, with any steps between forms that differ by under 0.35 Å, which are taken to have no barrier and aren't listed. Energies here are RPBE's with the quicker settings, which can be 0.1 eV or more off, over form A, which is the lowest. A form with no energy wasn't fully relaxed in DFT, and its shape may be a learned potential's.", "forms": {"A": {"energy, eV": 0.0, "form": "The guest lies 1.78 Å from the nearest site, which is one of Ni.", "guest's nearest atoms' distances, Å": {"Ni": [1.86, 1.86, 1.86, 1.86, 1.86, 1.86]}}, "B": {"energy, eV": null, "form": "The guest lies 1.53 Å from the nearest site, which is one of Ni.", "guest's nearest atoms' distances, Å": {"Ni": [1.73, 1.73, 1.73, 1.73]}}}, "hops": [{"from": "A", "to": "B", "in which": "the guest moves 1.53 Å", "top, eV": 1.27}, {"from": "B", "to": "A", "in which": "the guest moves 1.53 Å", "top, eV": 1.27}]}, "run_times": ["a perfect crystal, relaxed in r²SCAN in VASP, 2 runs (1 atoms): 64 to 125 s each on 32 vCPUs (AMD EPYC).", "a perfect crystal, relaxed in PBEsol in VASP, 2 runs (1 atoms): 43 to 77 s each on 32 vCPUs (AMD EPYC, Intel Xeon).", "a perfect crystal, relaxed in RPBE in VASP, 3 runs (1 atoms): 54 to 93 s each on 32 vCPUs (AMD EPYC).", "a reference gas, relaxed in r²SCAN in VASP, with its vibrations, 3 runs (2 to 4 atoms): 197 to 542 s each on 16 vCPUs (AMD EPYC).", "a reference gas, relaxed in PBEsol in VASP, with its vibrations, 3 runs (2 to 4 atoms): 131 to 211 s each on 16 vCPUs (AMD EPYC).", "a reference gas, relaxed in RPBE in VASP, with its vibrations, 3 runs (2 to 4 atoms): 90 to 210 s each on 16 vCPUs (AMD EPYC).", "single points in RPBE in VASP, with Bader charges by critic2, and RPBE's levels on the fine mesh, 3 runs (108 to 109 atoms): 2,336 to 3,820 s each on 32 vCPUs (AMD EPYC, Intel Xeon).", "a r²SCAN single point in VASP, on the coarse mesh, 3 runs (108 to 109 atoms): 3,365 to 6,010 s each on 16 vCPUs (AMD EPYC, Intel Xeon).", "a PBEsol single point in VASP, on the coarse mesh, 3 runs (108 to 109 atoms): 2,035 to 2,608 s each on 16 vCPUs (AMD EPYC, Intel Xeon).", "a search for forms and paths with the learned potential PET-OMat-S 1.0, which only proposes structures (109 atoms): 663 s on 8 vCPUs (AMD EPYC).", "a search for forms and paths with the learned potential PET-MAD-S 1.6, which only proposes structures (109 atoms): 826 s on 8 vCPUs (AMD EPYC).", "the choice of the next runs, with any further paths from the learned potential PET-OMat-S 1.0, 3 runs: 1 to 3 s each on 4 vCPUs (AMD EPYC, Intel Xeon).", "a RPBE single point in VASP, to screen a proposed structure, 4 runs (109 atoms): 1,142 to 1,847 s each on 16 vCPUs (AMD EPYC, Intel Xeon).", "a RPBE relaxation in VASP, with the guest's force constants (109 atoms): 3,260 s on 32 vCPUs (AMD EPYC).", "a RPBE search for a saddle in VASP, with the guest's force constants and a descent to its ends (109 atoms): 6,784 s on 32 vCPUs (AMD EPYC)."]}